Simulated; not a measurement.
{"reaction": "TaH3Cp2 + CH3C(O)OH → TaH3(CH3C(O)O)Cp + CpH", "what": "Protolysis in the gas: the CH3C(O)O of CH3C(O)OH takes the place of Cp on Ta, and that leaves with its H.", "abbreviations": {"CpH": "cyclopentadiene, C5H6", "Cp": "cyclopentadienyl, C5H5", "CH3C(O)O": "acetate"}, "about": "One reaction of two uncharged molecules in the gas. The first is a precursor for atomic layer or chemical vapour deposition, a fragment of one or the product of its earlier exchanges, and the other a co-reactant, etchant, by-product or radical that it may meet. Such reactions run where doses overlap, and are only analogues of those on a surface. The reaction was listed by rule, so the same pair may react faster in another way, and its molecules may never have been made. Each is taken as a monomer, though some, such as BH3 and many of Al's, dimerise. Formulas show which atoms are joined, and no multiple bonds.", "method": {"program": "PySCF 2.15.1, in Gaussian basis sets with density fitting. Elements beyond Kr have scalar-relativistic core potentials, and lighter ones no relativity.", "search": "The learned potential OrbMol-v2 searched each molecule's shapes, conformers and spins. It sought the path from random guesses with the bonds half made, and by drawing the free molecules together, and followed each saddle down on both sides. Isomers of one complex are taken to interconvert freely.", "structures": "The lowest few forms of each molecule and the lowest path's saddles were relaxed in ωB97X-D3(BJ), in def2-TZVP with def2-SVP on C and H. So were that path's intermediates, and the reactants' complex and the deepest one where the potential binds them by over 34 kJ/mol, in one whole spin. That functional also gave the harmonic vibrations (by finite differences), the dipoles, the Mayer bond orders and the Hirshfeld charges, whose free atoms are spherical, spin-restricted Hartree–Fock ones.", "energies": "Single points on those structures in def2-TZVPD, with no counterpoise correction. ωB97M-V is the main method, and each molecule has the spin that is lowest in it. Open shells are unrestricted, and so is a singlet saddle, pair's complex or molecule with a partly filled d shell, where ωB97X-D3(BJ) finds that lower. Those states were tested for stability only in that functional, from which the others start. The d⁰ molecules of Cr, Ru and Os were tested too, unless a doubt says otherwise, but are taken as open shells only where all four functionals prefer that by 8 kJ/mol or more, since exact exchange favours it. Other singlet molecules are restricted and untested. r²SCAN has no exact exchange, and usually puts barriers too low. Spin–orbit coupling is left out, but for the levels of free O, OH and halogen atoms, which are from separate first-order PBE0 runs in our DFT code.", "thermal_terms": "Ideal gases at 1 bar, of rigid rotors with unscaled harmonic vibrations, each in one conformer. The entropy of modes under about 100 cm⁻¹ is damped by Grimme's formula. All the methods share these terms.", "rates": "Transition-state theory from the free reactants over each saddle, with Eckart's tunnelling. That is in series with their meeting, as hard spheres 5 Å across, and with the products' parting, by detailed balance with such a meeting (or for a single product, with its falling apart at kT/h). They're forward rates, in the limit of high pressure, with any complex in a steady state. An error of 10 kJ/mol changes one eightfold at 300 °C. The shared entropies' error can be tenfold too, and isn't in the spread."}, "known_errors": ["Against measurements on small molecules, ωB97M-V missed three of our five marks. Its reaction enthalpies are off by 7 kJ/mol on average (8%) in 27 cases with no transition metal, which passed, and by 20 (24%) in 14 with one, which missed. Its 16 rates of abstraction are off threefold on average, which passed. Its 12 other rates are off twentyfold, and their changes between like cases by 106%, which missed. The worst are its only two of transition metals: Ti(NMe2)4 with NH3 is ten million times too slow, for no known reason, and Fe(CO)4 with H2, which changes spin, 20,000 times too fast. Its 20 activation energies are off by 7 kJ/mol (42%), which missed. In that order CCSD(T), which lacks that Ti case, is off by 6%, 16%, elevenfold, eightfold and 21%. Four more cases have no calculated rate. Nearly all the rates are of silanes and germanes, and none is of Mo, W, Ru, Rh or Ir, nor of an exchange between centres, a silylation, an addition to an oxo or a transfer of O.", "In 47 random cases with a rate, most of them small, a separate search from other random starts gave one over ten times higher in 1 (2%), by 300,000 times, and over ten times lower in 2.", "DFT refines only the potential's lowest saddle for a stage, unless that fails. "], "molecules": {"TaH3Cp2": {"spin": "singlet", "reacting_bonds": ["Ta–C 2.38 Å, order 0.42; summed over that group's 5 donor atoms, 2.00"], "charges_e": ["Ta +0.25"], "dipole_D": 2.84, "symmetry_number": 2}, "CH3C(O)OH": {"spin": "singlet", "reacting_bonds": ["H–O 0.97 Å, order 0.95"], "dipole_D": 1.77, "symmetry_number": 1}, "TaH3(CH3C(O)O)Cp": {"spin": "singlet", "reacting_bonds": ["Ta–O 2.15 Å, order 0.56; summed over that group's 2 donor atoms, 1.00"], "charges_e": ["Ta +0.41"], "dipole_D": 3.31, "symmetry_number": 1}, "CpH": {"spin": "singlet", "reacting_bonds": ["H–C 1.11 Å, order 0.92"], "dipole_D": 0.49, "symmetry_number": 2}}, "reaction_enthalpy_at_298_K_kJ_mol": {"ωB97M-V": 69.7, "PW6B95-D3(BJ)": 81.4, "PBE0-D3(BJ)": 80.9, "r²SCAN-D4": 62.1, "range": "19.3 kJ/mol, 26% of their mean size", "signs": "agree"}, "of_which_zero_point_kJ_mol": -8.3, "reaction_entropy_at_298_K_J_mol_K": 32.2, "ωB97M-V_reaction_free_energy_at_1_bar_kJ_mol": {"100 °C": 58.1, "200 °C": 55.5, "300 °C": 52.9, "400 °C": 50.5}, "paths": [{"whole_spin": "singlet", "tries": 160, "path": "The lowest found. A lower one may exist.", "stages": [{"saddle_between": "the reactants' complex and the products' complex, by descents on the potential, whose saddle is like this one", "imaginary_mode_cm-1": "1476i", "enthalpy_over_the_free_reactants_at_298_K_kJ_mol": {"ωB97M-V": 156.4, "PW6B95-D3(BJ)": 154.5, "PBE0-D3(BJ)": 144.2, "r²SCAN-D4": 119.7, "range": "36.7 kJ/mol, 26% of their mean size", "signs": "agree"}, "of_which_zero_point_kJ_mol": -14.5, "entropy_at_298_K_J_mol_K": -155.5, "parting": ["Ta–C 2.70 Å, order 0.24; summed over that group's 5 donor atoms, 0.60", "H–O 1.25 Å, order 0.44"], "forming": ["Ta–O 2.01 Å, order 0.63", "H–C 1.40 Å, order 0.47"], "charge_on_the_first_reactants_atoms_e": -0.07, "structure_Å": "Ta 0.00 0.00 0.00; C -0.39 2.47 3.15; H -0.49 3.35 3.79; C -1.41 1.44 3.06; H -2.47 1.59 3.24; C -0.81 0.25 2.71; H -1.32 -0.72 2.65; C 0.62 0.48 2.58; H 1.41 -0.27 2.44; C 0.86 1.81 2.89; H 1.85 2.29 2.91; C -0.81 -2.03 -1.00; H -1.64 -2.02 -1.70; C -0.91 -2.18 0.40; H -1.83 -2.28 0.97; C 0.41 -2.18 0.94; H 0.67 -2.28 1.99; C 1.32 -2.00 -0.13; H 2.41 -1.96 -0.06; C 0.56 -1.90 -1.34; H 0.97 -1.78 -2.34; H 0.46 0.42 -1.61; H 1.68 0.39 -0.29; H -1.28 0.25 -1.16; C -0.38 3.72 -1.38; H -0.59 4.80 -1.43; H 0.62 3.50 -1.77; H -1.10 3.16 -2.01; C -0.47 3.21 0.02; O -0.34 1.97 0.24; O -0.66 4.00 0.99; H -0.56 3.26 2.00"}], "lowest_complexes_found": [{"what": "the reactants' complex", "enthalpy_over_the_free_reactants_at_298_K_kJ_mol": {"ωB97M-V": -37.5, "PW6B95-D3(BJ)": -37.1, "PBE0-D3(BJ)": -39.1, "r²SCAN-D4": -38.4, "range": "2.0 kJ/mol, 5% of their mean size", "signs": "agree"}, "entropy_at_298_K_J_mol_K": -158.7, "parting": ["Ta–C 2.38 Å, order 0.42; summed over that group's 5 donor atoms, 2.05", "H–O 0.99 Å, order 0.88"], "forming": ["Ta–O 4.00 Å, order 0.00; summed over that group's 2 donor atoms, 0.02", "H–C 2.89 Å, order 0.00"], "charge_on_the_first_reactants_atoms_e": 0.05}]}], "rates": {"°C": [100, 200, 300, 400], "log10_rate_constant_cm3_per_molecule_and_s": {"ωB97M-V": [-35.8, -31.4, -28.4, -26.3], "PW6B95-D3(BJ)": [-35.5, -31.2, -28.2, -26.1], "PBE0-D3(BJ)": [-34.1, -30.0, -27.3, -25.3], "r²SCAN-D4": [-30.7, -27.3, -25.1, -23.4], "range": [5.1, 4.1, 3.3, 2.9]}, "ωB97M-V_log10_chance_per_collision": [-26.2, -21.9, -19.0, -16.9], "ωB97M-V_limited_at_300_°C_by": "a saddle", "ωB97M-V_tunnelling_factor_at_the_highest_saddle": [5.9, 2.7, 1.9, 1.6]}, "doubts": ["Some of these results are doubtful; see the notes after them."], "notes_on_the_results": {"doubts": ["On the potential the singlet saddle's descent towards the reactants stops in a strained form, about 109 kJ/mol over them. The way between the two wasn't sought, so the barrier may be higher."]}, "run_times": ["search over shapes, conformers and spins, with the learned potential OrbMol-v2, 4 runs (8 to 24 atoms): 20 to 188 s each on 4 vCPUs (AMD EPYC).", "ωB97X-D3(BJ) relaxations and vibrations, and single points in four functionals, in PySCF, 2 runs (21 to 24 atoms): 2,384 to 3,333 s each on 8 vCPUs (AMD EPYC).", "ωB97X-D3(BJ) relaxations and vibrations, and single points in four functionals, in PySCF, 2 runs (8 to 11 atoms): 142 to 154 s each on 4 vCPUs (AMD EPYC).", "search for a reaction's path, with the learned potential OrbMol-v2, 2 runs (32 atoms): 976 to 1,085 s each on 16 vCPUs (Intel Xeon).", "ωB97X-D3(BJ) saddle search and vibrations, and single points in four functionals, in PySCF (32 atoms): 6,774 s on 16 vCPUs (Intel Xeon).", "ωB97X-D3(BJ) relaxation of a complex, its vibrations, and single points in four functionals, in PySCF (32 atoms): 3,684 s on 16 vCPUs (AMD EPYC)."]}